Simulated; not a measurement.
{"property": "segregation of a dopant, solute or vacancy to a planar fault", "host": "Ge", "host_structure": "hexagonal-diamond", "fault": "I3 (T2) stacking fault on (0 0 0 1)", "guest": "Bi on a site of Ge, at a charge of +1", "series": ["Guests on sites of Ge at the I3 (T2) stacking fault on (0 0 0 1) in hexagonal-diamond Ge"], "definition": "A segregation energy is that of the cell with the guest at a site, less that with it at the reference, 11.9 Å from the fault's middle. A negative one means that the fault binds the guest. The cell has a uniform background of opposite charge, and no free carriers. The record is for this charge alone, which needn't be the stable one.", "method": "r²SCAN in VASP 6.6.1, with plane waves and PAW, in a fixed periodic cell of 192 sites, in which the faults lie 26 Å apart and the guest 13.9 Å from its images. The learned potential PET-MAD, which knows no charge, relaxed 24 starts, with the guest or its neighbours pushed off each site. r²SCAN relaxed every atom, from each ideal site, shaken and without symmetry. It took the PAW files Ge and Bi_d, and our own optimiser moved the atoms. Any Bader charges are critic2's, on VASP's grid, and any moments are within the PAW spheres. The plane waves had a cutoff of 350 eV, with Gaussian smearing of 0.01 eV, and energies are taken to zero width. The k-mesh was 2×2×1, shifted off Γ. Each final structure was run with and without spin, unless it had closed shells and a gap of over 0.4 eV, and the lower state kept. HSE06 and PBEsol repeated the main sites as single points on r²SCAN's structures, at 350 and 350 eV. The structures were scaled by 1.004 for PBEsol, which brings the pure host to that functional's own volume. HSE06 began from r²SCAN's spin, at the one k-point (¼, ¼, ¼) and with a coarser grid for the orbitals, and its energies add r²SCAN's change from those to its own mesh and grid. There is no spin–orbit coupling, and no vibration or temperature. Neighbours are listed out to 2.99 Å, or to 1.22 times the nearest one's distance if that is more. The clean fault's and the perfect crystal's values are from smaller cells, with their own meshes and cutoffs. VASP's warning BRMIX is harmless where it comes from starting a charged cell with neutral atoms' densities.", "known_errors": "No segregation energy has been checked against a measurement. Wider or longer cells moved ten guests' energies by 0.003 eV (3%) on average, and at most by 0.019. A search with about three times the starts, and harder shakes, changed one of 32 cases drawn at random by over 0.01 eV: an interstitial H, by 0.08. None of those guests had a lone pair. Any checks and tests that are quoted were made in another program, our DFT code, on like cells. On 33 cases in semiconductors, the two programs' segregation energies differed on average by 0.005 eV (2%) in r²SCAN and 0.004 (2%) in HSE06, and at most by 0.04 of 1.5 eV.", "segregation_energy_on_the_site_nearest_the_fault's_middle_eV": {"r2SCAN": -0.003, "HSE06": -0.003, "PBEsol": -0.004}, "agreement": "Every method is within 0.01 of zero.", "sites": [{"height_ang": -1.24, "segregation_energy_eV": {"r2SCAN": -0.003, "HSE06": -0.003, "PBEsol": -0.004}, "r2SCAN": {"without_the_guest": {"stacking": "hexagonal", "neighbours_ang": "3 Ge at 2.453, 1 Ge at 2.477"}, "neighbours_ang": "3 Ge at 2.691, 1 Ge at 2.712", "move_off_the_site_ang": 0.01, "bader_charge_e": 0.0, "gap_on_a_mesh_that_misses_the_band_edges_eV": 0.64}}, {"height_ang": -2.07, "segregation_energy_eV": {"r2SCAN": 0.052, "HSE06": 0.045, "PBEsol": 0.047}, "r2SCAN": {"without_the_guest": {"stacking": "cubic", "neighbours_ang": "4 Ge at 2.453"}, "neighbours_ang": "4 Ge at 2.689", "move_off_the_site_ang": 0.01, "bader_charge_e": 0.0, "gap_on_a_mesh_that_misses_the_band_edges_eV": 0.6}}, {"height_ang": -4.52, "segregation_energy_eV": {"r2SCAN": 0.054}, "r2SCAN": {"without_the_guest": {"stacking": "cubic", "neighbours_ang": "4 Ge at 2.453"}, "neighbours_ang": "4 Ge at 2.688", "move_off_the_site_ang": 0.01, "bader_charge_e": 0.0, "gap_on_a_mesh_that_misses_the_band_edges_eV": 0.62}}, {"height_ang": -5.35, "segregation_energy_eV": {"r2SCAN": 0.007}, "r2SCAN": {"without_the_guest": {"stacking": "hexagonal", "neighbours_ang": "3 Ge at 2.453, 1 Ge at 2.474"}, "neighbours_ang": "3 Ge at 2.691, 1 Ge at 2.707", "move_off_the_site_ang": 0.0, "bader_charge_e": 0.0, "gap_on_a_mesh_that_misses_the_band_edges_eV": 0.67}}, {"height_ang": -11.12, "segregation_energy_eV": {"r2SCAN": 0.001}, "r2SCAN": {"without_the_guest": {"stacking": "hexagonal", "neighbours_ang": "3 Ge at 2.454, 1 Ge at 2.472"}, "neighbours_ang": "3 Ge at 2.692, 1 Ge at 2.703", "move_off_the_site_ang": 0.01, "bader_charge_e": 0.0, "gap_on_a_mesh_that_misses_the_band_edges_eV": 0.66}}, {"height_ang": 11.95, "role": "the reference", "stands_at_eV": 0.0, "r2SCAN": {"without_the_guest": {"stacking": "hexagonal", "neighbours_ang": "3 Ge at 2.454, 1 Ge at 2.472"}, "neighbours_ang": "3 Ge at 2.692, 1 Ge at 2.705", "move_off_the_site_ang": 0.01, "bader_charge_e": 0.0, "gap_on_a_mesh_that_misses_the_band_edges_eV": 0.67}}], "clean_fault_r2SCAN": {"energy_mJ_per_m2": -93.2, "expansion_along_the_normal_ang": -0.052, "volume_for_each_site_ang3": 22.84}, "perfect_crystal_r2SCAN": {"space_group": "P6_3/mmc (194)", "unstrained_cell_to_which_the_indices_refer": {"a_ang": 4.0, "b_ang": 4.0, "c_ang": 6.608, "alpha": 90.0, "beta": 90.0, "gamma": 120.0}, "bulk_modulus_at_fixed_shape_and_sites_GPa": 74, "unstrained_gap_on_its_own_denser_mesh_eV": 0.1}, "structures_r2SCAN": {"about": "The atoms are those nearest the guest, in Å from it, with z along the fault's normal.", "cell_ang": [[11.999, -6.927, 0.0], [0.0, 13.855, 0.0], [0.0, 0.0, 26.379]], "at_a_height_of_-1.24_ang": ["Bi 0.000 0.000 0.000", "Ge -2.191 -1.264 -0.917", "Ge 0.000 2.530 -0.918", "Ge 2.191 -1.265 -0.918", "Ge -0.001 -0.001 2.712", "Ge 2.036 3.508 0.001", "Ge 4.056 0.009 0.001", "Ge 2.018 -3.518 0.001", "Ge -2.038 3.507 0.001", "Ge -2.021 -3.518 0.001", "Ge -4.058 0.009 0.001", "Ge 2.015 -1.166 -3.351", "Ge -0.002 2.329 -3.351", "Ge -2.019 -1.165 -3.351", "Ge -2.041 -1.179 3.341", "Ge 0.000 2.357 3.341", "Ge 2.041 -1.179 3.341"], "at_the_reference": ["Bi 0.000 0.000 0.000", "Ge 2.189 1.264 -0.922", "Ge 0.000 -2.530 -0.922", "Ge -2.192 1.265 -0.922", "Ge 0.000 0.001 2.705", "Ge -2.038 -3.507 -0.001", "Ge 2.038 -3.507 0.000", "Ge 2.019 3.519 -0.001", "Ge 4.057 -0.010 0.000", "Ge -4.057 -0.010 -0.001", "Ge -2.018 3.520 -0.001", "Ge 2.041 1.179 3.336", "Ge -0.001 -2.358 3.336", "Ge -2.043 1.179 3.336", "Ge 2.022 1.169 -3.375", "Ge -0.001 -2.336 -3.375", "Ge -2.024 1.169 -3.374", "Ge 0.000 0.001 -4.137"]}, "run_times": ["r²SCAN relaxation of the perfect crystal, in VASP (4 atoms): 275 s on 16 vCPUs (AMD EPYC).", "r²SCAN relaxation of a fault, with single points of it and of the perfect crystal, in VASP (16 atoms): 257 s on 32 vCPUs (AMD EPYC).", "a search of a guest's sites and forms on the learned potential PET-MAD (192 atoms): 122 s on 16 vCPUs (AMD EPYC).", "r²SCAN runs of the wide cell without a guest, in VASP, 2 runs (192 atoms): 737 to 2,757 s each on 32 vCPUs (AMD EPYC).", "r²SCAN relaxation and single point of a guest at one site, in VASP, 6 runs (192 atoms): 1,299 to 2,387 s each on 32 vCPUs (AMD EPYC, Intel Xeon).", "HSE06 single points on r²SCAN's structures, in VASP, 3 runs (192 atoms): 2,441 to 2,900 s each on 32 vCPUs (AMD EPYC).", "PBEsol search for the perfect crystal's volume, in VASP (4 atoms): 21 s on 16 vCPUs (AMD EPYC).", "PBEsol single points on r²SCAN's structures, in VASP, 3 runs (192 atoms): 853 to 1,062 s each on 32 vCPUs (AMD EPYC)."]}